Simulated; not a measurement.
{"film": "amorphous Ga–Zn oxide (Ga:Zn = 1:1)", "defect": "one added F", "series": "Added F atoms in amorphous Ga–Zn oxide (Ga:Zn = 1:1), from site to site", "method": "Plane-wave PAW DFT in our DFT code, at the one k-point (¼, ¼, ¼) and at the film's own fixed lattice. r²SCAN found the structures, with the middle of a smooth cutoff at 330 eV in the searches and then at 540 eV. HSE06, DD-PBE0 and HISS are single points at those structures, at 510 eV. DD-PBE0 has 1/ε∞ = 0.306 of exact exchange, by the film's calculated ε∞, and HISS is a double range-separated hybrid. An even number of electrons was relaxed without spin, and then tested for a lower magnetic state in r²SCAN, but not in the hybrids. \"HSE06, relaxed\" is no single point, but has each structure converged again in HSE06. At each charge DFT relaxed starting structures about the site. Where a first round of those gave a form of the wanted sort, with an even number of electrons, a learned potential proposed more. The lowest form of that sort was taken, which needn't be the lowest in the cell. Where hops were searched, it then settled, step by step, into any lower minimum that it reaches with its charge kept, either over less than 0.2 eV or, if that minimum is no hop away, by a way no higher than its lowest hop. The film wasn't annealed about it. Only the ion F⁻ was searched, between the film's atoms or in the place of an O that it pushes out. The first starts lay within about 3.5 Å of the chosen O, and were followed wherever they relaxed to. A hop moves the defect by over 1.5 Å, or changes which anions are bonded to each other. It keeps its charge all the way, and in r²SCAN has a barrier back of at least 0.15 eV. Ways on which the charge leaves for a band weren't aimed at, and don't count. A move of under 2.5 Å counts only if the ion both loses a metal and gains one. Changing places with an O was hardly searched. A hop may only cross the void that it's in, and leaving that can take several times as much, so the lowest doesn't show how mobile it is. A hop's barrier is r²SCAN's highest saddle over the start, with no zero-point energy or correction for images. Where it has several, those within 0.1 eV of that one were tested too, and some lower ones, as where its prefactor is large. Its rate adds the waiting time over any of them that lengthens the wait by a quarter or more in some method. An untested one may still be the slowest. A rate is along that one way, and counts no time in any minimum but the start. A hop's end may fall further. A single hop may be undone, so these aren't the activation energies of diffusion. Climbing-image nudged elastic bands (NEBs) ran towards the likeliest neighbouring minima. A saddle was sought at each hump, and any that converged was relaxed down both sides, until saddles, or NEBs with no hump, joined the two ends, or a few rounds had run. The lowest hops found are given, with each sort of end in turn. Rates are from harmonic transition-state theory with quantum modes and no thermal expansion, times Skodje and Truhlar's tunnelling factor for a parabolic barrier. A prefactor is one saddle's rate divided by exp(−barrier/kT), so it includes the zero-point energy, which the barrier leaves out. Every method's rate has r²SCAN's prefactor, in which any other mode within 15 cm⁻¹ of zero counts as 15. The modes are the whole cell's, at the lower cutoff. Structures and charges are r²SCAN's. A way that was still unjoined after a few rounds of NEBs was dropped, unless those put it under every joined hop, in which case more were run. In, Ga and Zn count as bonded to O, F or N within 2.65, 2.35 and 2.5 Å, and to Cl within 0.35 more. Two anions are bonded within 2.1 Å, or 2.3 with Cl. A metal's count of O leaves out an added O₂. Its bond to O is broken or made if it passes that length by 0.15 Å on both sides.", "film's_making": "The film is modelled by 8 cubic, periodic and stoichiometric cells of 162 atoms, with no surface and no hydrogen of their own. A learned potential cooled each from a melt, at 10 K/ps from 1,900 to 700 K, at no pressure. r²SCAN relaxed the cells to zero pressure, though a cube keeps a shear stress of about 1 GPa, and aged them: it put a vacancy (neutral, and +2) or a proton at each O, or a hydride beside each metal atom, relaxed, undid that and relaxed again, and kept any form that was over 0.04 eV lower with no O–O or metal–metal bond. A wider search can still find lower ones. A sputtered or ALD film isn't made so, and its structure may differ.", "known_errors": "At 14 sites of seven such defects in two compositions, r²SCAN's search was repeated with about twice the starts and paths. Two, of F and Cl in an O's place, found lower starts and hadn't ended. Of the others' 14 lowest barriers, eight stayed within 0.05 eV, and six fell, by 3 to 23%, so a lower hop is often missed. Converged again in cells four times as large, in r²SCAN at the lower cutoff, 13 barriers moved by 0.06 eV (root mean square; 4% of their mean), and one of them by about 20%. Another, which moves 26 atoms, didn't converge there. At the same structures, 94 r²SCAN barriers, none of them O₂'s, differed in VASP by 0.05 eV (root mean square; 4% of their mean), and the oxide ion's by 9%. Against the RPA at the same structures, 131 barriers of F, Cl, N₂ and the oxide ion differed by 8% in r²SCAN, 4% in HSE06, 5% in DD-PBE0 and 14% in HISS (root mean squares, over their mean of 1.3 eV). These defects' prefactors weren't tested, and nor was the harmonic approximation.", "lab_check": "We know of no measured barrier or rate that is surely this defect's, so these values are unchecked.", "cell": {"atoms": "Ga36 Zn36 O90", "side_Å": 12.66, "film's_density_g/cm³": 5.17}, "site": "cell 6, site 107, an O that was chosen at random, apart from its cell's others", "charges": [{"charge": "−1", "start": {"it_is": "a fluoride ion", "its_anions": [{"atom": "F", "its_metals_(and_how_many_O_each_has)": "Ga at 1.89 Å (4 O), Zn at 2.07 Å (4 O)", "Bader_charge_e": -0.8}]}, "search": "21 relaxations at neighbouring places, 22 NEBs and 22 saddles, some of which may be the same", "hops": [{"hop": "F moves to another place", "its_move_Å": 2.35, "its_metals": {"kept": "Zn", "lost": "Ga", "gained": "Zn2"}, "saddles_on_the_way": 1, "film's_change": {"furthest_move": "F by 2.35 Å", "move_over_0.5_Å": "1 F, 1 O and 2 Ga", "bonds_broken": "1 Ga–O and 1 Zn–O", "bonds_made": "2 Ga–O"}, "saddle": {"its_unstable_mode_moves_most": "O", "its_anions": [{"atom": "F", "its_metals_(and_how_many_O_each_has)": "Zn at 1.93 Å (3 O), Zn at 2.06 Å (3 O)", "Bader_charge_e": -0.79}], "moving_O's_metals": "Ga at 1.79 Å (4 O), Zn at 1.94 Å (4 O), Zn at 2.01 Å (4 O)", "atoms_within_3.5_Å_of_the_moving_O_xyz": "O 0.00 0.00 0.00; Ga -1.69 0.54 -0.19; Zn 1.70 0.92 0.10; Zn 0.92 -1.68 0.61; F -0.94 -0.75 2.17; O 2.58 -0.66 0.77; O 0.68 -2.44 -1.18; O -2.34 -0.89 -1.27; Zn 0.14 0.94 2.65; Ga -1.05 -2.17 -1.55; O -1.63 1.97 -1.39; O 1.25 2.10 1.65; O 1.52 2.05 -1.52; O -3.08 0.45 1.01; O -0.27 -0.19 -3.31; Zn -0.16 3.20 -1.28", "imaginary_wavenumber_cm⁻¹": 56}, "end": {"it_is": "a fluoride ion", "its_anions": [{"atom": "F", "its_metals_(and_how_many_O_each_has)": "Zn at 2.02 Å (3 O), Zn at 2.04 Å (4 O), Zn at 2.44 Å (4 O)", "Bader_charge_e": -0.81}]}, "end_over_the_start_eV": {"r²SCAN": 1.19, "HSE06": 1.23, "DD-PBE0": 1.25, "HISS": 1.36, "HSE06, relaxed": 1.23}, "barrier_eV": {"r²SCAN": 1.36, "HSE06": 1.38, "DD-PBE0": 1.37, "HISS": 1.43, "HSE06, relaxed": 1.38}, "barrier's_range_across_methods": {"eV": 0.07, "percent_of_their_mean": 5}, "zero-point_change_eV": 0.0, "rates": {"100 °C": {"prefactor_THz": 2.5, "log10_of_the_rate_per_second": {"r²SCAN": -5.9, "HSE06": -6.2, "DD-PBE0": -6.2, "HISS": -6.9, "HSE06, relaxed": -6.3}, "range_in_decades": 0.9}, "250 °C": {"prefactor_THz": 2.6, "log10_of_the_rate_per_second": {"r²SCAN": -0.7, "HSE06": -0.9, "DD-PBE0": -0.8, "HISS": -1.3, "HSE06, relaxed": -0.9}, "range_in_decades": 0.7}, "400 °C": {"prefactor_THz": 2.6, "log10_of_the_rate_per_second": {"r²SCAN": 2.3, "HSE06": 2.1, "DD-PBE0": 2.1, "HISS": 1.7, "HSE06, relaxed": 2.1}, "range_in_decades": 0.5}}}, {"hop": "F moves to another place", "its_move_Å": 3.78, "its_metals": {"kept": "Zn", "lost": "Ga", "gained": "Zn2"}, "saddles_on_the_way": 1, "film's_change": {"furthest_move": "F by 3.78 Å", "move_over_0.5_Å": "1 F and 3 O"}, "saddle": {"its_unstable_mode_moves_most": "F", "its_anions": [{"atom": "F", "its_metals_(and_how_many_O_each_has)": "Zn at 1.92 Å (3 O), Ga at 2.01 Å (4 O), Zn at 2.21 Å (4 O)", "Bader_charge_e": -0.81}], "atoms_within_3.5_Å_of_the_moving_F_xyz": "F 0.00 0.00 0.00; Zn 0.63 -1.58 0.90; Ga -1.50 0.90 -1.00; Zn 1.83 0.42 -1.16; O 0.12 1.52 -1.81; O 2.27 -0.99 0.16; Zn -2.24 -0.34 1.30; O -1.88 1.69 0.69; O -2.48 -0.60 -0.59; O -0.81 -1.36 2.19; Zn -0.27 2.29 1.56; O 0.55 1.02 2.76; O -0.35 -2.31 -2.12; Zn -2.26 -2.30 -1.35", "imaginary_wavenumber_cm⁻¹": 82}, "end": {"it_is": "a fluoride ion", "its_anions": [{"atom": "F", "its_metals_(and_how_many_O_each_has)": "Zn at 2.10 Å (4 O), Zn at 2.16 Å (4 O), Zn at 2.18 Å (4 O)", "Bader_charge_e": -0.82}]}, "end_over_the_start_eV": {"r²SCAN": 0.99, "HSE06": 1.04, "DD-PBE0": 1.08, "HISS": 1.18, "HSE06, relaxed": 1.04}, "barrier_eV": {"r²SCAN": 1.59, "HSE06": 1.61, "DD-PBE0": 1.6, "HISS": 1.65, "HSE06, relaxed": 1.61}, "barrier's_range_across_methods": {"eV": 0.06, "percent_of_their_mean": 4}, "zero-point_change_eV": 0.0, "rates": {"100 °C": {"prefactor_THz": 2.8, "log10_of_the_rate_per_second": {"r²SCAN": -9.0, "HSE06": -9.3, "DD-PBE0": -9.2, "HISS": -9.8, "HSE06, relaxed": -9.3}, "range_in_decades": 0.8}, "250 °C": {"prefactor_THz": 3.0, "log10_of_the_rate_per_second": {"r²SCAN": -2.8, "HSE06": -3.0, "DD-PBE0": -3.0, "HISS": -3.4, "HSE06, relaxed": -3.0}, "range_in_decades": 0.6}, "400 °C": {"prefactor_THz": 3.1, "log10_of_the_rate_per_second": {"r²SCAN": 0.6, "HSE06": 0.5, "DD-PBE0": 0.5, "HISS": 0.1, "HSE06, relaxed": 0.4}, "range_in_decades": 0.5}}}], "barriers_of_the_other_hops_that_were_found,_in_r²SCAN_at_the_lower_cutoff_eV": [1.99, 2.23, 2.33, 2.41]}], "note_on_the_runs": "A run of rough relaxations has up to four, with the time of all and the steps of the longest.", "run_times": ["rough r²SCAN relaxations of a search, in our DFT code, 6 runs (163 atoms): 157 to 1,041 s each on 4 vCPUs (AMD EPYC, AMD EPYC 9755, Intel Xeon).", "rough r²SCAN bands, with their saddles and descents, in our DFT code, 22 runs (163 atoms): 185 to 3,504 s each on 4 vCPUs (AMD EPYC, AMD EPYC 9755, Intel Xeon).", "r²SCAN saddle search and single point, in our DFT code, 2 runs (163 atoms): 283 to 578 s each on 8 vCPUs (Intel Xeon).", "single points in HSE06, DD-PBE0, HISS, with the search for lower states, in our DFT code, 4 runs (163 atoms): 37 to 42 s each on one H100.", "HSE06 saddle search and single point, in our DFT code, 2 runs (163 atoms): 24 to 28 s each on one H100.", "r²SCAN relaxation and single point, in our DFT code, 2 runs (163 atoms): 151 to 210 s each on 8 vCPUs (AMD EPYC).", "HSE06 relaxation and single point, in our DFT code, 2 runs (163 atoms): 20 to 21 s each on one H100.", "the whole cell's rough r²SCAN force constants, by finite differences, in our DFT code, 3 runs (163 atoms): 180 to 183 s each on one H100."]}